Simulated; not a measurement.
{"title": "Diffusion of Pt through hexagonal MoC, as an interstitial", "series": ["Guests in hexagonal MoC, between the sites", "Pt in conducting carbides, between the sites"], "method": "Plane-wave PAW DFT in our DFT code, in a neutral periodic cell of the ideal crystal, of fixed size, at 0 K, with no zero-point energy or spin–orbit coupling. The learned potential PET-OMat-S 1.0 proposed starting structures, and gives none of the values. r²SCAN relaxed them with quicker settings: a 2×2×2 k-mesh, a smearing of 0.2 eV, coarser grids, larger cores for a host's late metals, and plane waves that fade out around 390 eV. r²SCAN's energies are single points at those structures, on a 6×6×6 mesh (interpolated from a coarser one) with that cutoff at 570 eV and a search for lower electronic and magnetic states, and are extrapolated from a smearing of 0.1 eV to none. PBEsol, RPBE and optB86b-vdW gave single points on the coarse mesh, with spin only where r²SCAN has moments and with those structures stretched to each one's own lattice, and take r²SCAN's correction for the mesh.", "search": "The potential found 15 forms and tried 102 paths between them. r²SCAN then made 20 relaxations, screened the saddles that could matter by single points, and made 12 climbing-image elastic bands, from bent starts. No saddle's vibrations were calculated. The search lets the guest push out a host atom that stays near, but adds no other defect to the ideal crystal. This is diffusion through the perfect lattice, while in a real film grain boundaries are often much faster.", "definitions": "The migration barrier is the highest saddle of the lowest path found on which the guest can travel without end, over the defect's lowest form. The highest saddle over the guest's own element is the solution energy plus the barrier. The guest comes from face-centred cubic Pt. The host's formation energy takes its carbon from diamond. A relaxation volume is by how much the defect would swell the crystal at a fixed shape (which the bulk modulus also assumes), and directions are on the conventional cell's three axes.", "known_errors": "Interstitials' barriers in compounds haven't been checked against measurements. In tests, a final mesh 1.6 times as dense moved 9 barriers by 0.01 eV on average (0.4% of their size, and 0.03 eV at most), and 21 vacancies' formation energies by 0.03 eV on average (1.4% of their size, and 0.13 eV at most). Cells of twice the size moved 14 barriers by 0.09 eV on average (3.0% of their size, and 0.39 eV at most), and 12 vacancies' formation energies by 0.07 eV on average (2.3% of their size, and 0.29 eV at most). VASP in our DFT code's place moved 7 barriers by 0.01 eV on average (0.3% of their size, and 0.02 eV at most), and 4 vacancies' formation energies by 0.01 eV on average (0.3% of their size, and 0.02 eV at most). The search can miss a lower path or form. Of 53 routes that a test searched again, twice as hard and with other potentials, 4 ended with a saddle or a resting form over 0.1 eV lower, and 2 with one that much higher, by up to 23% of the barrier. ", "host": {"name": "hexagonal MoC", "structure": "WC type", "space_group": "P-6m2 (187)", "r²SCAN lattice constants, Å": [2.912, 2.912, 2.817], "r²SCAN bulk modulus, GPa": 365, "supercell": "128 sites, at least 11.27 Å from their images", "formation energy, eV per atom": {"r²SCAN": -0.21, "PBEsol": -0.22, "RPBE": -0.18, "optB86b-vdW": -0.22}, "r²SCAN mean Bader charges, e": {"Mo": 1.34, "C": -1.34}, "r²SCAN chemical potentials, in eV from the pure elements'": {"Mo-rich": {"Mo": 0.0, "C": -0.43}, "C-rich": {"Mo": -0.43, "C": 0.0}}}, "values": {"migration barrier, eV": {"r²SCAN": 1.69, "PBEsol": 1.77, "RPBE": 1.63, "optB86b-vdW": 1.71}, "solution energy, eV": {"r²SCAN": 9.85, "PBEsol": 9.74, "RPBE": 9.51, "optB86b-vdW": 9.7}, "highest saddle over the guest's own element, eV": {"r²SCAN": 11.54, "PBEsol": 11.5, "RPBE": 11.14, "optB86b-vdW": 11.41}, "directions": "That barrier is for travel within the (0 0 1) plane or any equivalent.", "migration barrier in all three dimensions, eV": {"r²SCAN": 3.14, "PBEsol": 3.45, "RPBE": 3.09, "optB86b-vdW": 3.25}, "with the guest never resting on a host atom's site": {"lowest such form over the lowest of all, eV": {"r²SCAN": 1.19, "PBEsol": 1.41, "RPBE": 1.18, "optB86b-vdW": 1.28}, "migration barrier from that form, eV": {"r²SCAN": 2.24, "PBEsol": 2.36, "RPBE": 2.23, "optB86b-vdW": 2.3}}, "agreement": "r²SCAN, PBEsol, RPBE and optB86b-vdW put the migration barrier from 1.63 to 1.77 eV, a spread of 8% of r²SCAN's value."}, "rates": {"about": "Each is log₁₀ of a rate in s⁻¹, as ν exp(−E/kT) with that functional's energy. ν is 3.9 THz, the frequency in a sine-shaped well of the limiting hop's r²SCAN height, length and mass. That leaves out the entropy and the number of equivalent hops, which can add two or more decades, and an error of 0.1 eV is 0.75 decades at 400 °C.", "one interstitial's passages over the highest saddle": {"100 °C": {"r²SCAN": -10.3, "PBEsol": -11.3, "RPBE": -9.4, "optB86b-vdW": -10.5}, "400 °C": {"r²SCAN": -0.1, "PBEsol": -0.6, "RPBE": 0.4, "optB86b-vdW": -0.2}, "800 °C": {"r²SCAN": 4.6, "PBEsol": 4.3, "RPBE": 4.9, "optB86b-vdW": 4.6}}}, "the lowest form, in r²SCAN": {"form": "The guest is on a site of C, 0.18 Å from its centre. An atom of C (2.0 Å from the guest) lies off the sites, 1.55 Å from an atom of C.", "guest's nearest atoms' distances, Å": {"C": [2.01], "Mo": [2.36, 2.36, 2.43, 2.43, 2.47, 2.47]}, "guest's Bader charge, e": -0.63, "guest's Bader volume, Å³": 14.4, "guest's moment, μB": 0.0, "relaxation volume, Å³": 21.2, "atoms around the guest (x y z from it, Å)": "C 1.77 -0.95 0.00; Mo -1.48 1.00 -1.54; Mo -1.48 1.00 1.54; Mo 0.19 -1.85 -1.56; Mo 0.19 -1.85 1.56; Mo 1.71 0.93 1.53; Mo 1.71 0.93 -1.53; C -2.79 0.06 0.00; C -1.26 -2.55 0.00; C 0.16 0.03 -2.85; C 0.16 0.03 2.85; C -1.35 2.60 0.00; C 1.71 -2.49 0.00; C 1.64 2.54 0.00; C 3.06 -0.06 0.00; Mo -2.73 -1.66 -1.41; Mo -2.73 -1.66 1.41"}, "the highest saddle, in r²SCAN": {"on a hop in which": "the guest moves 1.59 Å and an atom of C moves 1.36 Å", "guest's nearest atoms' distances, Å": {"C": [2.04, 2.06, 2.11], "Mo": [2.35, 2.35, 2.42, 2.42, 2.61, 2.61]}, "guest's Bader charge, e": -0.54, "guest's Bader volume, Å³": 14.2, "guest's moment, μB": 0.0, "relaxation volume, Å³": 23.5, "atoms around the guest (x y z from it, Å)": "C -2.03 -0.10 0.00; C 1.97 0.59 0.00; C 0.47 -2.06 0.00; Mo 0.45 1.68 -1.58; Mo 0.45 1.68 1.58; Mo -1.25 -1.27 -1.62; Mo -1.25 -1.27 1.62; Mo 1.87 -1.12 -1.44; Mo 1.87 -1.12 1.44; C -1.14 0.63 -2.84; C -1.14 0.63 2.84; C 0.36 3.19 0.00; C -2.64 -1.89 0.00; Mo -2.64 1.42 -1.41; Mo -2.64 1.42 1.41; C 1.82 0.64 -2.85; C 1.82 0.64 2.85; C 0.35 -1.94 -2.86; C 0.35 -1.94 2.86"}, "path": {"about": "Energies here are r²SCAN's with the quicker settings, over form A, which is the lowest with the final ones. These hops can be repeated without end, and each round advances the guest by 2.52 Å along [2 1 0] on average.", "forms": {"A": {"energy, eV": 0.0, "form": "The guest is on a site of C, 0.18 Å from its centre. An atom of C (2.0 Å from the guest) lies off the sites, 1.55 Å from an atom of C."}, "B": {"energy, eV": 1.17, "form": "The guest lies off the sites, 1.58 Å from the nearest."}}, "hops": [{"from": "A", "to": "B", "in which": "the guest moves 1.59 Å and an atom of C moves 1.36 Å", "top, eV": 1.66}, {"from": "B", "to": "B", "in which": "an atom of C moves 0.74 Å", "top, eV": 1.3}, {"from": "B", "to": "A", "in which": "the guest moves 1.59 Å and an atom of C moves 1.36 Å", "top, eV": 1.66}]}, "run_times": ["r²SCAN relaxation of the perfect supercell, in our DFT code (128 atoms): 54 s on 16 vCPUs (AMD EPYC).", "r²SCAN single points at the full cutoff, on the fine mesh with a search for lower electronic states, and on the coarse mesh, in our DFT code, 6 runs (128 to 129 atoms): 33 to 47 s each on one H100.", "single points in PBEsol, RPBE, optB86b-vdW, in our DFT code, 2 runs (128 to 129 atoms): 16 to 31 s each on one H100.", "relaxations of a reference crystal or molecule in each functional, in our DFT code, 8 runs (1 to 8 atoms): 9 to 29 s each on 8 vCPUs (AMD EPYC, AMD EPYC 9755, Intel Xeon, Intel Xeon 6975P-C).", "a search for forms and paths with the learned potential PET-OMat-S 1.0, which only proposes structures (129 atoms): 3,863 s on 8 vCPUs (AMD EPYC).", "a stretch of the search for the lowest path, which is many r²SCAN relaxations and elastic bands, in our DFT code (129 atoms): 401 s on one H100."]}